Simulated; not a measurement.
{"property": "cleavage", "host": "C", "host_structure": "diamond-cubic", "plane": "(1 1 1)", "series": ["The cleavage of diamond-cubic C", "The cleavage of diamond-cubic crystals on (1 1 1)"], "definition": "The work of separation is the energy to part the crystal at a cut, per unit area, and so is the sum of the two new faces' energies. The rigid one moves the two sides apart with no atom relaxed, and the traction is its slope with the opening. The cut is the one with the lowest relaxed work that was found in the plane's own cell, and the lowest work also counts any wider cell that was searched. Griffith's toughness is the stress intensity at which a sharp mode-I crack on this plane releases the lowest work, by anisotropic elasticity in plane strain. It is given as a range over the directions of the crack's front. It leaves out lattice trapping and plastic flow, so a ductile metal's real toughness is far higher. The z axis is the plane's normal, so a slab's upper face is (1 1 1).", "method": "r²SCAN in VASP 6.6.1 (a patched build), on 18 atoms that are 18.5 Å thick, in a cell of 2.52 × 2.52 Å at 60°, with about 12.5 Å of vacuum once they're apart. The learned potential PET-MAD ranked 3 cuts of the plane's own cell, and searched the lowest for other forms, in 36 relaxations from shakes and bursts of heat. It searched 1 doubled cell and the 2×2 one likewise, for reconstructions and stepped cuts, in 2485 more. r²SCAN then relaxed the starts that are listed, and every value and structure here is DFT's. No atom was added or removed, and a reconstruction of a longer period would be missed. Proposed forms in which a layer peels off, or a whole dense plane of a clean face slides onto other sites, were left out, since in a metastable crystal they begin another phase. The slab's middle, with 6 of its atoms, was held as in the crystal. The rest was relaxed on 81 k-points, and the energy is on 225 k-points, with Gaussian smearing of 0.1 eV and, where its faces differ, a dipole correction. A relaxation had that only if the slab has a gap and its two vacuum levels differ by over 1 eV. The closed cell has the same points in the plane, and its cut was opened by lengthening its third vector, with fewer points along that as it opens. All values are from plane waves to 600 eV and the PAW dataset C_GW_new. Stresses were corrected for the basis's Pulay stress. Moments, parallel on each face, were tried on the atoms that lose bonds, in the rigid cut and in any low slab with a gap under 0.6 eV. A magnetic state is given if it's over 4 meV lower, so where moments are just setting in, a traction can be too high by a few per cent of the peak. PBEsol and r²SCAN+rVV10 repeated the key energies, and the traction at r²SCAN's peak, as single points on its structures, strained to their own lattices, but for r²SCAN+rVV10, which is on r²SCAN's. HSE06 repeated the relaxed work on the unstrained structures and 36 k-points, with r²SCAN's change to the finer mesh added. The other functionals had the starting moments of r²SCAN's magnetic states, and tried no others. Bader's charges are from critic2. Neighbours are listed out to 1.88 Å, or to 1.22 times the nearest one's distance if that is more, and gaps are those on the k-mesh. There is no spin–orbit coupling, zero-point motion or temperature.", "known_errors": "On the cases calculated so far, the main method missed its check against published measurements, most of them taken from abstracts or at second hand: Griffith's toughness was off by 31% (0.18 MPa√m) at the median of 37 measured planes of brittle crystals, and too low in 25, and the order was right in 92% of the pairs whose measurements differ by over 30%. The plane of lowest toughness was one that is seen to cleave most readily in 36 of 47 crystals. In a sample of planes, a finer k-mesh or a thicker slab moved the work by under 1%, but by 3% where a face reconstructs deeply. Single points in a second code, our DFT code, on the same structures gave most works within 2%, and all within about 4%. With dispersion a slab still attracts its images: twice the vacuum raised such functionals' works by up to 0.013 J/m², which is 3% of a layered crystal's. A harder search of the wider cells was then added wherever a wider form competes, except in metallic elements, but such a plane may have a still lower one. The traction is that of the cut of the lowest rigid work, and on the learned potential another cut's peak is over 10% lower in 4% of planes.", "doubts": ["Some of these results are doubtful; see the notes after them."], "rigid_work_of_separation_J_per_m2": {"r2SCAN": 11.43, "PBEsol": 12.8, "r2SCAN+rVV10": 12.14}, "relaxed_work_of_separation_J_per_m2": {"r2SCAN": 9.86, "PBEsol": 11.22, "r2SCAN+rVV10": 10.59, "HSE06": 10.6}, "relaxed_work_of_separation_in_a_wider_cell_J_per_m2": {"r2SCAN": 7.59, "PBEsol": 7.57, "r2SCAN+rVV10": 8.34, "HSE06": 8.26}, "agreement_on_the_lowest_work": "The methods span 0.77 J/m², or 10% of their mean size.", "peak_traction_GPa": {"r2SCAN": 106.8, "PBEsol": 106.2, "r2SCAN+rVV10": 108.1}, "agreement_on_the_traction": "The methods span 1.9 GPa, or 2% of their mean size.", "opening_at_the_peak_r2SCAN_ang": 0.45, "Griffith_toughness_r2SCAN_MPa_sqrt_m": [3.01, 3.01], "stiffness_along_the_normal_r2SCAN_GPa": 1240, "cut": {"bonds_broken_in_the_cell": "1 C–C of 1.54 Å", "outermost_atoms": "1 C on both faces", "gap_between_its_atomic_planes_ang": 1.54, "bonds_broken_per_nm2": 18.2, "rigid_work_per_broken_bond_r2SCAN_eV": 3.91}, "perfect_crystal_r2SCAN": {"space_group": "Fd-3m (227)", "conventional_cell_to_which_the_indices_refer": {"a_ang": 3.558}, "gap_eV": 4.36, "atoms": [{"element": "C", "neighbours_ang": "4 C at 1.541", "bader_charge_e": 0.0}]}, "rigid_opening_r2SCAN": {"columns": ["opening_ang", "energy_J_per_m2", "traction_GPa", "gap_eV", "largest_moment_muB"], "rows": ["0 | 0.0 | -0.04 | 4.38 | –", "0.15 | 0.614 | 71.9 | 4.27 | –", "0.3 | 1.936 | 99.8 | 4.07 | –", "0.45 | 3.501 | 106.8 | 3.57 | –", "0.6 | 5.087 | 103.9 | 2.9 | –", "0.8 | 7.064 | 93.3 | 2.14 | –", "1.05 | 9.1 | 59.7 | 1.89 | 0.3", "1.4 | 10.407 | 22.8 | 2.1 | 0.47", "1.9 | 11.069 | 7.55 | 1.99 | 0.52", "2.6 | 11.347 | 1.93 | 1.78 | 0.54", "3.6 | 11.427 | 0.46 | 1.74 | 0.54", "apart | 11.427 | – | 1.78 | 0.54"]}, "starts_on_the_coarser_mesh_r2SCAN": [{"start": "the rigid cut", "work_J_per_m2": 12.35}, {"start": "a trial of moments", "work_J_per_m2": 9.86, "ended": "as the one given"}, {"start": "a shake of the best", "work_J_per_m2": 9.86}, {"start": "the potential's lowest", "cells": 2, "work_J_per_m2": 7.67}, {"start": "a trial of moments", "cells": 2, "work_J_per_m2": 7.59, "ended": "as the one given"}, {"start": "a shake of the best", "cells": 2, "work_J_per_m2": 7.59}], "relaxed_slab_r2SCAN": {"slab_gap_eV": 1.4, "ionisation_energy_of_the_highest_filled_level_which_may_be_a_surface_state_eV": 4.7, "moment_muB_per_cell": 2.0, "outermost_atoms_of_either_face": [{"element": "C", "depth_ang": 0.0, "moved_outwards_ang": -0.07, "moved_sideways_ang": 0.0, "neighbours_ang": "3 C at 1.496", "bader_charge_e": -0.02, "moment_muB": 0.52}, {"element": "C", "depth_ang": 0.36, "moved_outwards_ang": 0.09, "moved_sideways_ang": 0.0, "neighbours_ang": "3 C at 1.496, 1 C at 1.637", "bader_charge_e": 0.03, "moment_muB": -0.05}, {"element": "C", "depth_ang": 2.0, "moved_outwards_ang": -0.01, "moved_sideways_ang": 0.0, "neighbours_ang": "3 C at 1.535, 1 C at 1.637", "bader_charge_e": -0.01, "moment_muB": 0.14}, {"element": "C", "depth_ang": 2.49, "moved_outwards_ang": 0.01, "moved_sideways_ang": 0.0, "neighbours_ang": "3 C at 1.535, 1 C at 1.552", "bader_charge_e": 0.0, "moment_muB": 0.0}], "structure": {"cell_ang": [[2.516, 0.0, 0.0], [1.258, 2.179, 0.0], [0.0, 0.0, 29.4]], "atoms_ang": ["C 0.000 0.000 6.318", "C 1.258 0.726 6.676", "C 1.258 0.726 8.313", "C 2.516 1.453 8.808", "C 2.516 1.453 10.359", "C 3.774 2.179 10.871", "C 3.774 2.179 12.413", "C 5.032 2.905 12.927", "C 5.032 2.905 14.468", "C 6.290 3.632 14.981", "C 6.290 3.632 16.522", "C 7.549 4.358 17.036", "C 7.549 4.358 18.578", "C 8.807 5.085 19.090", "C 8.807 5.085 20.642", "C 10.065 5.811 21.136", "C 10.065 5.811 22.774", "C 11.323 6.537 23.132"]}}, "slab_in_the_wider_cell_r2SCAN": {"cell": "2.52 × 4.36 Å", "sort": "a reconstruction of the same cut", "slab_gap_eV": 0.48, "ionisation_energy_of_the_highest_filled_level_which_may_be_a_surface_state_eV": 5.0, "moment_muB_per_cell": 0.0, "outermost_atoms_of_either_face": [{"element": "C", "depth_ang": 0.0, "neighbours_ang": "2 C at 1.438, 1 C at 1.542", "bader_charge_e": -0.05, "moment_muB": -0.16}, {"element": "C", "depth_ang": 0.01, "neighbours_ang": "2 C at 1.438, 1 C at 1.545", "bader_charge_e": 0.0, "moment_muB": 0.16}, {"element": "C", "depth_ang": 0.7, "neighbours_ang": "1 C at 1.542, 2 C at 1.555, 1 C at 1.614", "bader_charge_e": 0.03, "moment_muB": 0.01}, {"element": "C", "depth_ang": 0.71, "neighbours_ang": "3 C at 1.552, 1 C at 1.647", "bader_charge_e": 0.02, "moment_muB": -0.01}, {"element": "C", "depth_ang": 2.22, "neighbours_ang": "1 C at 1.519, 2 C at 1.544, 1 C at 1.614", "bader_charge_e": 0.0, "moment_muB": -0.02}], "structure": {"cell_ang": [[2.516, 0.0, 0.0], [0.0, 4.358, 0.0], [0.0, 0.0, 29.4]], "atoms_ang": ["C 0.000 -0.798 6.776", "C 1.258 0.116 6.765", "C 1.258 0.666 8.282", "C 2.516 1.450 8.715", "C 2.516 1.454 10.327", "C 3.774 2.174 10.862", "C 3.774 2.179 12.413", "C 5.032 2.905 12.927", "C 5.032 2.905 14.468", "C 6.290 3.632 14.982", "C 6.290 3.632 16.522", "C 7.548 4.358 17.036", "C 7.548 4.354 18.569", "C 8.807 5.085 19.059", "C 8.807 5.081 20.555", "C 10.065 5.736 21.132", "C 10.065 6.531 23.379", "C 11.323 7.226 23.386", "C 1.258 1.490 6.064", "C 2.516 2.185 6.070", "C 2.516 2.980 8.317", "C 3.774 3.635 8.894", "C 3.774 3.631 10.390", "C 5.032 4.362 10.880", "C 5.032 4.358 12.413", "C 6.290 5.084 12.927", "C 6.290 5.084 14.468", "C 7.548 5.811 14.982", "C 7.548 5.811 16.522", "C 8.807 6.537 17.036", "C 8.807 6.542 18.588", "C 10.065 7.262 19.123", "C 10.065 7.266 20.735", "C 11.323 8.050 21.167", "C 11.323 8.600 22.685", "C 12.581 9.514 22.674"]}}, "notes_on_the_results": {"doubts": ["From either of two starts, a single point for PBEsol's value kept under half the moments of the state that it repeats, so it may be another magnetic state's.", "HSE06 ended with another total moment than r²SCAN's, so its value may be another state's."]}, "run_times": ["r²SCAN relaxation of the crystal, in VASP (2 atoms): 60 s on 16 vCPUs (AMD EPYC).", "a search of cuts and their faces on the learned potential PET-MAD (18 atoms): 97 s on 16 vCPUs (AMD EPYC).", "r²SCAN relaxation of a slab, in VASP, 2 runs (18 atoms): 262 to 289 s each on 16 vCPUs (AMD EPYC, Intel Xeon).", "r²SCAN relaxation of a slab, from a shake, in VASP (18 atoms): 953 s on 16 vCPUs (AMD EPYC).", "r²SCAN single point of the closed cell, in VASP, 2 runs (18 atoms): 15 to 47 s each on 16 vCPUs (Intel Xeon).", "r²SCAN single point of a slab, in VASP, 3 runs (18 atoms): 68 to 246 s each on 16 vCPUs (AMD EPYC, Intel Xeon).", "r²SCAN single point of a partly opened cut, in VASP, 10 runs (18 atoms): 48 to 290 s each on 16 vCPUs (AMD EPYC).", "PBEsol relaxation of the crystal, in VASP (2 atoms): 18 s on 16 vCPUs (AMD EPYC).", "PBEsol single point of the closed cell, in VASP (18 atoms): 34 s on 16 vCPUs (AMD EPYC).", "PBEsol single point of a slab, in VASP, 2 runs (18 atoms): 82 to 88 s each on 16 vCPUs (AMD EPYC).", "PBEsol single point of a partly opened cut, in VASP (18 atoms): 35 s on 16 vCPUs (Intel Xeon).", "r²SCAN+rVV10 single point of the closed cell, in VASP (18 atoms): 74 s on 16 vCPUs (AMD EPYC).", "r²SCAN+rVV10 single point of a slab, in VASP, 2 runs (18 atoms): 155 to 166 s each on 16 vCPUs (AMD EPYC).", "r²SCAN+rVV10 single point of a partly opened cut, in VASP (18 atoms): 162 s on 16 vCPUs (AMD EPYC).", "HSE06 single point of the closed cell, in VASP (18 atoms): 215 s on 32 vCPUs (Intel Xeon).", "HSE06 single point of a slab, in VASP, 4 runs (18 to 36 atoms): 1,034 to 2,992 s each on 32 vCPUs (AMD EPYC).", "a search of faces in a wider cell on the learned potential PET-MAD, 4 runs (36 to 72 atoms): 797 to 10,080 s each on 16 vCPUs (AMD EPYC).", "r²SCAN relaxation of a slab, in VASP, 3 runs (36 atoms): 236 to 1,130 s each on 32 vCPUs (AMD EPYC).", "r²SCAN relaxation of a slab, from a shake, in VASP (36 atoms): 2,602 s on 32 vCPUs (AMD EPYC).", "r²SCAN single point of a slab, in VASP, 4 runs (36 atoms): 111 to 501 s each on 32 vCPUs (AMD EPYC, Intel Xeon).", "PBEsol single point of a slab, in VASP, 3 runs (36 atoms): 337 to 440 s each on 32 vCPUs (AMD EPYC, Intel Xeon).", "r²SCAN+rVV10 single point of a slab, in VASP, 2 runs (36 atoms): 436 to 598 s each on 32 vCPUs (AMD EPYC).", "r²SCAN phonons and stiffness of the unstrained crystal, in VASP (32 atoms): 606 s on 32 vCPUs (AMD EPYC)."]}